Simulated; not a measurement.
{"formula": "NaBa3NbS6", "space_group": "R-3c", "property": "orbital make-up of the electronic states", "method": {"name": "r²SCAN+rVV10, with Löwdin's projections of the states", "program": "our DFT code", "known_error": "In our tests on 61 crystals, our DFT code and VASP agreed within 0.05 eV on a centre and 1 point on a share nine times in ten, but another choice of orbitals often changes a share by 10 to 60% of itself, and typically moves a centre by 0.1 eV, or by 0.3 for an early metal's d and 0.7 for a metal's p."}, "notes": ["Our DFT code projects the states on free atoms' orbitals, made orthogonal by Löwdin's method, and our own script averages over energy, so counts and shares are approximate.", "A shell's centre is the mean energy of the middle 80% of its filled states, over all its element's atoms, and its marks are the means around their 10% and 90% points. Its count includes its share of the bonds, so a formally empty shell has one too.", "Energies are from the valence-band top, and states are counted down to −17 eV. A shell may have gaps between its marks, so its centre is a mean and needn't be a level. Weight in a distant band can pull a mark far out, and the centre too.", "The shares of the highest filled and the lowest empty state are means over any states that are degenerate with them. Those within 0.3 eV can differ, since a flatter band nearby can outweigh that state.", "The rest of the states lies in shells that aren't named, such as most elements' outer s, or in no orbital, as between the atoms. Most metals' empty p shells aren't projected on, so their neighbours' counts and shares take in part of that weight.", "The empty d shell of Ba is projected on for the shares, and not for the counts.", "The d shell of Ba is wide enough to take in part of the neighbours' states, so its weight in the filled states can be too high.", "These states are calculated without spin–orbit coupling, which would split Ba 5p.", "The remaining notes are on the crystal's structure and ground state.", "The gap in r²SCAN+rVV10 is typically 20 to 30% too narrow, by our tests."], "structure": {"cell": {"a": 11.896, "c": 14.076}, "sites": [["Na", "6a", 0, 0, 0.25], ["Ba", "18e", 0.3709, 0, 0.25], ["Nb", "6b", 0, 0, 0], ["S", "36f", 0.0244, 0.1796, 0.3966]], "relaxed_in": "r²SCAN+rVV10", "starting_structure": "a guess, made by putting other elements into another crystal's structure, and relaxing or resizing it with learned potentials"}, "values": {"filled_shells": {"Ba 5p": {"electrons_per_atom": 6.0, "centre_eV": -11.83, "lower_mark_eV": -12.7, "upper_mark_eV": -10.7}, "Nb 4d": {"electrons_per_atom": 3.7, "centre_eV": null, "lower_mark_eV": null, "upper_mark_eV": -2.3}, "S 3p": {"electrons_per_atom": 5.1, "centre_eV": -1.66, "lower_mark_eV": -3.2, "upper_mark_eV": -0.3}}, "shares_within_0.3_eV_of_the_valence_band_top_percent": {"S 3p": 93, "Ba 5d": 4, "Nb 4d": 1, "the rest": 3}, "shares_within_0.3_eV_of_the_conduction_band_bottom_percent": {"Nb 4d": 62, "S 3p": 20, "Ba 5d": 12, "the rest": 6}, "shares_of_the_highest_filled_state_percent": {"S 3p": 95, "Ba 5d": 2, "the rest": 2}, "shares_of_the_lowest_empty_state_percent": {"Nb 4d": 59, "S 3p": 18, "Ba 5d": 16, "the rest": 6}}, "ground_state": {"method": "r²SCAN+rVV10", "program": "our DFT code", "energy_above_hull_meV_per_atom": 0, "magnetic_order": "none"}, "notes_on_the_results": {"notes": ["Part of Nb 4d lies far down, among the s bands, which pull its lower mark down to −9.4 eV, and can pull its centre too, which comes out at −3.33 eV, so neither is given as a value.", "The highest energy at which Ba 5p holds most of the states is −11.44 eV, with no empty range between that and the next filled states."]}, "run_times": {"this_property": ["Our DFT code, r²SCAN+rVV10 single point with density of states, 2 runs (22 atoms, 3×3×3 k-mesh, 7×7×7 k-mesh for the density of states): 43 to 54 s each on 16 vCPUs (Intel Xeon).", "Of these, the runs added for the analysis of the shells (methods run: r²SCAN+rVV10) used 11 vCPU-minutes.", "Of these, the runs added for the analysis of the band edges (methods run: r²SCAN+rVV10) used 14 vCPU-minutes.", "A calculation may also rest on runs that weren't added for it."]}}